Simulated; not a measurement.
{"material": "P6₃mc MoN(10-10) on P-43m Cu₃NbS₄(100)", "family": "metals on semiconductors and insulators", "design": {"substrate": "Cu3NbS4", "film": "MoN", "fit": 1}, "method": "One abrupt interface between two stoichiometric slabs in vacuum, at 0 K, with the film strained to the substrate. Indices are on the axes of each space group's standard setting. Each crystal was relaxed beforehand in r²SCAN+rVV10 in VASP. The learned potential PET-MAD ranked its faces and endings, and with D3 chose the arrangement, and but for magnetic metals and some other magnets set the film's thinning and inner displacements and each slab's far face, which DFT holds as they are. r²SCAN+rVV10 in our DFT code (PAW, 480 eV, dipole correction) relaxed up to 6 Å on each side of the interface, and the same atoms of each slab alone, for up to three pairs of endings. The values are those of the pair with the highest work of separation less the cost of its two cuts, which is the potential's less what the bare slabs gain in DFT. That pair's bare substrate is then looked up in a table, made once beforehand, of the slabs that this library's calculations relaxed for the same cut of that face. The lowest in the same cell and on the same k-mesh is taken, unless one on another mesh, or in a smaller cell that tiles this one, is clearly lower. Any with more paired anions is passed over. The table's slab is run as it stands, in this cell and on this k-mesh, and here it's 0.27 J/m² lower than the search's own. So the work of separation, the substrate's bare levels and the dipole are that slab's. The field that carries the joined cell's band edges to the interface is still fitted with the search's own slab. That pair's bare film is then compared, by its shape, with a table, made once beforehand, of the substrates that this library's calculations relaxed for the same cut of its face. Here the most like of them lies clearly above the lowest in a cell that tiles this one, of those with no more paired anions. So the film is also started from that lowest slab, strained to fit, and relaxed and run in the same way as the search's. It ends 0.32 J/m² lower, so the work of separation, the film's bare levels and the dipole are that film's. Band edges are those of the unstrained bulk crystals in HSE06, plus any spin–orbit shift, lined up by the atoms' potentials in each slab's middle, and followed to the interface along any field there. The spin–orbit shifts of Cu₃NbS₄ are from r²SCAN in VASP.", "check_against_measurements": {"summary": "The barriers were compared with published measurements on 249 pairs, whatever face was measured and with a pair's two barriers related by its measured gap, and were 0.45 eV off for electrons and 0.53 for holes (root mean square), with the largest misses on wide gaps. Their differences between two substrates under one metal beat predicting none, though for electrons only narrowly without the gaps of over 5 eV, but those between two metals on one substrate didn't: they were 0.44 eV off against 0.38, though 70% of those measured at 0.2 eV or more had the right sign. The works were compared with those of 62 pairs, mostly from liquid drops on ceramics or glass and then raised by 28% (the median by which the solid metals' calculated surface energies exceed their liquids' measured surface tensions), and were 0.76 J/m² too high on average, most of all on nitrides, SiC and diamond, and their differences were worse than predicting none (1.04 against 0.54 J/m²). The dipole is unchecked. Where two metals' barriers were calculated to differ by 0.65 eV or more, the measured difference was typically a third of that, so a ranking of metals is the calculation's, and may not hold in real contacts. The 25 electron barriers that were calculated at 0.6 eV or less, with 1.5 eV or more for holes, were 0.5 eV too low on average. About a fifth of the library was added after this comparison: most of its magnets, ordered alloys and semimetals, every crystal of over 24 atoms, and those with Pr, Nd or a noble gas. Eleven electron barriers with those metals, seven of them Cr's, were then 0.77 eV off, or 0.43 without Cr on BN, which was 2.2 eV too low. Three more were stopped unfinished.", "properties": {"electron barrier": {"bar": "missed, with an error in a change of substrate of 0.63 eV, against a bar of 0.40 and 1.31 for predicting no change", "least_change_taken_as_resolved": "0.65 eV"}, "hole barrier": {"bar": "missed, with an error in a change of substrate of 0.80 eV, against a bar of 0.40 and 1.71 for predicting no change", "least_change_taken_as_resolved": "0.8 eV"}}, "failed": {"a barrier's change between two metals on one substrate": "an error of 0.44 eV, against a bar of 0.40 and 0.38 for predicting no change", "work of separation": "an error in a change of 1.04 J/m², against a bar of 0.45 and 0.54 for predicting no change"}}, "known_limit": "Against measurements of liquid metals on crystals with a gap, this method's works of separation did worse than predicting no change. They are those of ideal, clean faces, and can be many times the measured ones, above all on diamond, SiC and nitrides.", "warnings": ["Nothing tests how far the two crystals would react in time, or whether this interface could be grown. Other faces, endings or oxygen contents can give very different values."], "caution": "Some of these results are doubtful; see the notes after them.", "substrate": {"formula": "Cu3NbS4", "space_group": "P-43m", "lattice_lengths_A": [5.448, 5.448, 5.448], "face": "(100)", "cells_in_the_ending": 2, "outer_planes_before_relaxing": "Cu, S₄ at 1.4 Å, Cu₄Nb₂ at 2.7 Å", "on_the_relaxed_bare_face": "each element's outermost atom lies at a depth of 0.0 Å for S, 1.2 Å for Nb and 1.3 Å for Cu", "hse06_gap_eV": 2.58, "r2scan_rvv10_gap_without_spin_orbit_coupling_eV": 1.81, "spin_orbit_coupling_included": true, "bare_ionisation_energy_eV": 6.72, "bare_electron_affinity_eV": 4.14}, "film": {"formula": "MoN", "space_group": "P6_3mc", "lattice_lengths_A": [5.733, 5.733, 5.637], "face": "(10-10)", "cells_in_the_ending": 1, "outer_planes_before_relaxing": "N₂, Mo₄ at 0.8 Å, N₂ at 1.7 Å, N₂ at 2.5 Å", "on_the_relaxed_bare_face": "each element's outermost atom lies at a depth of 0.0 Å for N and 0.8 Å for Mo", "note": "The lattice lengths are the unstrained crystal's, and the bare levels the strained film's.", "bare_work_function_eV": 5.04}, "fit": "2 cells of MoN(10-10) on 2 of Cu₃NbS₄(100), with [1-21-3] along [011], in 59.4 Å² and 160 atoms; the film is strained by −3.4% and −5.0% in the plane and +4.6% along its normal", "values": {"electron_barrier_eV": 1.12, "hole_barrier_eV": 1.46, "work_of_separation_J_per_m2": 0.52, "shortest_distance_across_A": 2.68, "interface_dipole_eV": -0.22}, "standard_errors": {"interface_dipole_eV": 0.01}, "definitions": {"electron_barrier_eV": "The substrate's conduction edge less the Fermi level.", "hole_barrier_eV": "The Fermi level less the substrate's valence edge.", "work_of_separation_J_per_m2": "The energy to part the interface into two relaxed slabs, with the film still strained.", "shortest_distance_across_A": "The shortest distance between an atom of the substrate and one of the film.", "interface_dipole_eV": "How far joining raises the film's levels against the substrate's, from where a common vacuum level puts them.", "standard_errors": "Rough allowances for tied endings or joined cells, a field in a slab, charge in r²SCAN's bands or a semimetal's gap on the k-mesh. They aren't statistical, and leave out the method's own error."}, "search": ["the learned potential PET-MAD, with D3's dispersion, relaxed 32 placings of 2 pairs of endings, and has a work of separation of 1.38 J/m² for this one, against its own bare slabs", "Cu₃NbS₄(100) is made neutral by a partly filled outer plane, and ends, before relaxing and in 2 cells of its face, in Cu, S₄ at 1.4 Å, Cu₄Nb₂ at 2.7 Å", "MoN ends, before relaxing and in one cell of its face, in N₂, Mo₄ at 0.8 Å, N₂ at 1.7 Å, N₂ at 2.5 Å"], "other_endings": ["with MoN ending in another arrangement of the same planes, the search's own cells rank 0.02 J/m² behind in the same DFT, and that pair was taken no further", "another pair of endings ties with the first, in this ranking or in the potential's alone, so its values could have come first"], "bonding": "shortest distance across 2.68 Å (Mo–Cu, the film's atom first); contacts within 1.17 times their covalent radii and 0.7 Å of both atoms' shortest: Mo–Cu 6.7 per nm² at 2.68–2.80 Å, Mo–S 3.4 per nm² at 2.78–3.01 Å", "structure": {"cell_A": [[5.448, 5.448, 0.0], [-5.448, 5.448, 0.0], [0.0, 0.0, 50.4]], "symbols": "Cu S S S S Cu Cu Nb Cu Cu Nb S S S S Cu Cu S S S S Cu Cu Nb Cu Cu Nb S S S S Cu Cu S S S S Cu Cu Nb Cu Cu Nb S S S S Cu Cu S S S S Cu Cu Nb Cu Cu Nb S S S S Cu N N Mo Mo Mo Mo N N N N Mo Mo Mo Mo N N N N Mo Mo Mo Mo N N N N Mo Mo Mo Mo N N N N Mo Mo Mo Mo N N N N Mo Mo Mo Mo N N N N Mo Mo Mo Mo N N N N Mo Mo Mo Mo N N N N Mo Mo Mo Mo N N N N Mo Mo Mo Mo N N N N Mo Mo Mo Mo N N N N Mo Mo Mo Mo N N", "substrate_atoms": 64, "positions_from_the_learned_potential_A": [[2.72, 2.73, 6.81], [-1.37, 9.52, 7.97], [1.38, 1.38, 7.97], [-1.33, 4.11, 7.98], [1.34, 6.79, 7.97], [0.01, 8.11, 9.31], [2.66, 5.45, 9.3], [-2.72, 8.17, 9.34], [0.0, 2.78, 9.3], [-2.66, 5.45, 9.3], [-2.72, 2.73, 9.16], [1.39, 4.05, 10.66], [-1.39, 6.84, 10.66], [1.41, 9.49, 10.56], [4.04, 6.85, 10.56], [2.72, 2.72, 12.03], [-2.72, 2.72, 11.95], [-1.39, 9.51, 13.38], [1.39, 1.39, 13.38], [-1.39, 4.06, 13.38], [1.39, 6.84, 13.38], [0.0, 8.17, 14.71], [2.72, 5.45, 14.71], [2.72, 2.72, 14.71], [0.0, 2.72, 14.71], [-2.72, 5.45, 14.71], [2.72, 8.17, 14.71], [1.39, 4.06, 16.05], [-1.39, 6.84, 16.05], [-4.06, 4.06, 16.05], [-1.39, 1.39, 16.05], [2.72, 2.72, 17.44], [2.72, 8.17, 17.44], [-1.39, 9.51, 18.83], [1.39, 1.39, 18.83], [-1.39, 4.06, 18.83], [1.39, 6.84, 18.83], [0.0, 8.17, 20.16], [2.72, 5.45, 20.16], [2.72, 2.72, 20.16], [0.0, 2.72, 20.16], [-2.72, 5.45, 20.16], [2.72, 8.17, 20.16], [1.39, 4.06, 21.5], [-1.39, 6.84, 21.5], [-4.06, 4.06, 21.5], [-1.39, 1.39, 21.5], [2.73, 2.73, 22.92], [-2.72, 2.72, 22.84], [4.0, 4.08, 24.33], [-3.99, 6.82, 24.33], [-1.34, 4.06, 24.2], [1.37, 6.82, 24.22], [-0.01, 8.17, 25.53], [2.61, 5.46, 25.65], [2.72, 2.74, 25.72], [0.0, 2.72, 25.55], [-2.58, 5.47, 25.6], [-2.72, 2.74, 25.49], [1.28, 4.03, 26.94], [-1.29, 6.91, 27.02], [-4.08, 4.1, 26.76], [-1.41, 1.43, 26.93], [2.56, 8.2, 28.1], [-1.47, 2.7, 43.55], [1.25, 8.31, 43.59], [-0.01, 6.9, 42.88], [-2.93, 6.9, 42.87], [-2.77, 4.11, 42.69], [-0.18, 4.11, 42.7], [-1.47, 5.56, 41.88], [-4.2, 5.49, 41.9], [-0.1, 2.58, 41.16], [2.6, 8.03, 41.14], [-1.47, 4.05, 40.38], [1.24, 9.49, 40.37], [1.23, 6.74, 40.09], [-1.46, 6.76, 40.08], [-0.11, 5.29, 39.29], [-2.84, 5.3, 39.31], [1.24, 2.78, 38.58], [-1.47, 2.83, 38.58], [-2.79, 6.8, 37.81], [-0.15, 6.8, 37.79], [-0.07, 4.08, 37.49], [-2.88, 4.08, 37.51], [1.26, 5.56, 36.72], [-1.49, 5.52, 36.72], [2.6, 8.02, 36.0], [-0.13, 2.57, 35.96], [1.27, 9.48, 35.21], [-1.52, 4.03, 35.21], [3.93, 6.75, 34.9], [1.27, 1.31, 34.9], [-2.85, 5.3, 34.11], [-0.13, 5.31, 34.15], [-1.49, 2.8, 33.41], [1.24, 8.29, 33.4], [-0.08, 6.81, 32.61], [-2.88, 6.8, 32.6], [-2.8, 4.07, 32.34], [-0.17, 4.07, 32.35], [-1.48, 5.58, 31.59], [-4.22, 5.5, 31.6], [-0.13, 2.62, 30.79], [2.62, 7.98, 30.86], [-1.55, 4.06, 30.08], [1.33, 9.46, 30.05], [1.15, 6.67, 29.87], [-1.38, 6.77, 29.58], [-0.12, 5.25, 29.19], [-2.86, 5.46, 29.2], [-1.47, 8.15, 43.55], [1.25, 2.86, 43.59], [-0.01, 1.45, 42.88], [2.52, 6.9, 42.87], [2.68, 4.11, 42.69], [-0.18, 9.56, 42.7], [3.98, 5.56, 41.88], [1.25, 5.49, 41.9], [-0.1, 8.03, 41.16], [-2.85, 8.03, 41.14], [3.98, 4.05, 40.38], [1.24, 4.04, 40.37], [1.23, 1.3, 40.09], [3.99, 6.76, 40.08], [-0.11, 10.74, 39.29], [2.61, 5.3, 39.31], [1.24, 8.23, 38.58], [-1.47, 8.28, 38.58], [2.65, 6.8, 37.81], [-0.15, 1.36, 37.79], [-0.07, 9.52, 37.49], [2.57, 4.08, 37.51], [-4.19, 5.56, 36.72], [3.96, 5.52, 36.72], [-2.85, 8.02, 36.0], [-0.13, 8.02, 35.96], [1.27, 4.04, 35.21], [3.92, 4.03, 35.21], [-1.52, 6.75, 34.9], [1.27, 6.76, 34.9], [2.6, 5.29, 34.11], [-0.13, 10.76, 34.14], [-1.49, 8.24, 33.4], [1.24, 2.84, 33.4], [-0.08, 1.37, 32.61], [2.57, 6.8, 32.62], [2.66, 4.05, 32.32], [-0.17, 9.51, 32.34], [3.97, 5.57, 31.56], [1.24, 5.48, 31.59], [-0.13, 8.06, 30.78], [-2.82, 7.99, 30.76], [3.91, 4.06, 30.05], [1.31, 4.05, 30.04], [1.15, 1.2, 29.9], [4.05, 6.75, 29.66], [-0.11, 10.69, 29.18], [2.6, 5.4, 29.18]], "relaxed_positions_A": [[2.72, 2.73, 6.81], [-1.37, 9.52, 7.97], [1.38, 1.38, 7.97], [-1.33, 4.11, 7.98], [1.34, 6.79, 7.97], [0.01, 8.11, 9.31], [2.66, 5.45, 9.3], [-2.72, 8.17, 9.34], [0.0, 2.78, 9.3], [-2.66, 5.45, 9.3], [-2.72, 2.73, 9.16], [1.39, 4.05, 10.66], [-1.39, 6.84, 10.66], [1.41, 9.49, 10.56], [4.04, 6.85, 10.56], [2.72, 2.72, 12.03], [-2.72, 2.72, 11.95], [-1.39, 9.51, 13.38], [1.39, 1.39, 13.38], [-1.39, 4.06, 13.38], [1.39, 6.84, 13.38], [0.0, 8.17, 14.71], [2.72, 5.45, 14.71], [2.72, 2.72, 14.71], [0.0, 2.72, 14.71], [-2.72, 5.45, 14.71], [2.72, 8.17, 14.71], [1.39, 4.06, 16.05], [-1.39, 6.84, 16.05], [-4.06, 4.06, 16.05], [-1.39, 1.39, 16.05], [2.72, 2.72, 17.44], [2.72, 8.17, 17.44], [-1.39, 9.51, 18.83], [1.39, 1.39, 18.83], [-1.39, 4.06, 18.83], [1.39, 6.84, 18.83], [0.0, 8.17, 20.16], [2.72, 5.45, 20.16], [2.72, 2.72, 20.16], [0.0, 2.72, 20.16], [-2.72, 5.45, 20.16], [2.72, 8.17, 20.16], [1.39, 4.06, 21.5], [-1.39, 6.84, 21.5], [-4.06, 4.06, 21.5], [-1.39, 1.39, 21.5], [2.73, 2.72, 22.94], [-2.72, 2.74, 22.84], [4.03, 4.05, 24.33], [-4.01, 6.83, 24.35], [-1.38, 4.11, 24.22], [1.36, 6.85, 24.21], [-0.02, 8.13, 25.62], [2.65, 5.48, 25.58], [2.7, 2.76, 25.73], [-0.01, 2.78, 25.54], [-2.62, 5.49, 25.7], [-2.73, 2.76, 25.5], [1.28, 4.14, 26.85], [-1.36, 6.91, 27.1], [-4.08, 4.05, 26.85], [-1.42, 1.44, 26.91], [2.56, 8.12, 28.2], [-1.45, 2.61, 43.78], [1.27, 8.22, 43.81], [0.01, 6.81, 43.11], [-2.91, 6.81, 43.1], [-2.75, 4.02, 42.92], [-0.16, 4.02, 42.93], [-1.45, 5.47, 42.11], [-4.18, 5.4, 42.12], [-0.08, 2.49, 41.39], [2.62, 7.94, 41.37], [-1.45, 3.96, 40.61], [1.26, 9.4, 40.6], [1.25, 6.66, 40.32], [-1.44, 6.67, 40.31], [-0.09, 5.21, 39.52], [-2.82, 5.21, 39.54], [1.26, 2.69, 38.8], [-1.45, 2.74, 38.8], [-2.77, 6.71, 38.04], [-0.13, 6.71, 38.01], [-0.05, 3.99, 37.72], [-2.86, 3.99, 37.74], [1.28, 5.47, 36.95], [-1.47, 5.43, 36.94], [2.62, 7.93, 36.23], [-0.11, 2.49, 36.19], [1.29, 9.39, 35.43], [-1.5, 3.94, 35.44], [3.95, 6.66, 35.13], [1.29, 1.22, 35.13], [-2.83, 5.21, 34.35], [-0.11, 5.22, 34.4], [-1.48, 2.72, 33.64], [1.27, 8.16, 33.62], [-0.11, 6.71, 32.86], [-2.83, 6.71, 32.83], [-2.83, 3.98, 32.57], [-0.12, 3.98, 32.58], [-1.46, 5.48, 31.79], [-4.2, 5.43, 31.84], [-0.13, 2.53, 31.05], [2.62, 7.9, 31.1], [-1.52, 3.95, 30.28], [1.3, 9.37, 30.24], [1.21, 6.63, 30.05], [-1.39, 6.67, 29.87], [-0.11, 5.19, 29.4], [-2.84, 5.33, 29.42], [-1.45, 8.06, 43.78], [1.27, 2.77, 43.81], [0.01, 1.36, 43.11], [2.54, 6.81, 43.1], [2.7, 4.02, 42.92], [-0.16, 9.47, 42.93], [4.0, 5.47, 42.11], [1.27, 5.4, 42.12], [-0.08, 7.94, 41.39], [-2.83, 7.94, 41.37], [4.0, 3.96, 40.61], [1.26, 3.96, 40.6], [1.25, 1.21, 40.32], [4.01, 6.67, 40.31], [-0.09, 10.65, 39.52], [2.63, 5.21, 39.54], [1.26, 8.14, 38.8], [-1.45, 8.19, 38.8], [2.67, 6.71, 38.04], [-0.13, 1.27, 38.01], [-0.05, 9.43, 37.72], [2.59, 3.99, 37.74], [-4.17, 5.47, 36.95], [3.98, 5.43, 36.94], [-2.83, 7.93, 36.23], [-0.11, 7.93, 36.19], [1.29, 3.95, 35.43], [3.94, 3.94, 35.44], [-1.5, 6.66, 35.13], [1.29, 6.67, 35.13], [2.62, 5.2, 34.35], [-0.11, 10.66, 34.39], [-1.47, 8.16, 33.63], [1.26, 2.72, 33.61], [-0.1, 1.26, 32.85], [2.62, 6.7, 32.86], [2.62, 3.97, 32.55], [-0.1, 9.42, 32.57], [3.99, 5.46, 31.8], [1.25, 5.42, 31.84], [-0.11, 7.96, 31.04], [-2.81, 7.93, 31.02], [3.96, 3.96, 30.28], [1.29, 3.94, 30.27], [1.19, 1.18, 30.09], [4.03, 6.67, 29.91], [-0.1, 10.66, 29.39], [2.62, 5.23, 29.4]], "largest_force_eV_per_A": 0.053}, "notes_on_the_results": {"warnings": ["Cu₃NbS₄'s bare levels, and so the dipole, are those of its partly filled plane, and may be far from a real surface's. So may the line-up, where the crystals hardly bond.", "Alone, the slab of Cu₃NbS₄ has rearranged, moving an atom of Cu by 3.9 Å. Its bare levels are that slab's, and the work is measured against it.", "Alone, the slab of MoN has rearranged, moving an atom of N by 1.6 Å. Its bare levels are that slab's, and the work is measured against it.", "In the joined cell, through much of the slab of MoN, some distances between neighbours have changed by about 0.3 Å beyond any strain, so it may no longer have the structure that is named.", "The joined cell is the search's own, and wasn't started again from the lower bare slabs, so it may not be the lowest. A lower one would have a higher work, and could have another line-up and dipole.", "The comparison with measurements had each search's own bare slabs and joined cell, so it doesn't test a work that is found this way."]}, "run_times": ["structure search with the learned potential PET-MAD and D3 (160 atoms): 436 s on 16 vCPUs (AMD EPYC).", "r²SCAN+rVV10 potentials and edges of a bulk crystal in our DFT code (8 atoms): 8 s on 16 vCPUs (Intel Xeon).", "HSE06 band edges of a bulk crystal in our DFT code (8 atoms): 28 s on 16 vCPUs (AMD EPYC).", "r²SCAN+rVV10 relaxation of a slab in our DFT code, 5 runs (64 to 160 atoms): 43 to 960 s each on 16 vCPUs (AMD EPYC).", "r²SCAN+rVV10 single point of a slab in our DFT code, 5 runs (64 to 160 atoms): 63 to 584 s each on 16 vCPUs (AMD EPYC).", "r²SCAN+rVV10 single point of the table's slab in our DFT code (64 atoms): 85 s on 16 vCPUs (Intel Xeon).", "r²SCAN+rVV10 relaxation of the film that starts from the table's slab in our DFT code (96 atoms): 140 s on 16 vCPUs (Intel Xeon).", "r²SCAN+rVV10 single point of the film that starts from the table's slab in our DFT code (96 atoms): 74 s on 16 vCPUs (Intel Xeon).", "HSE06 band edges of Cu₃NbS₄, at listed points and over the zone, in our DFT code (8 atoms): 17 s on 16 vCPUs (AMD EPYC)."]}